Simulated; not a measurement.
{"formula": "CsCePo2", "space_group": "R-3m", "property": "orbital make-up of the electronic states", "method": {"name": "r²SCAN+rVV10, with Löwdin's projections of the states", "program": "our DFT code", "known_error": "In our tests on 61 crystals, our DFT code and VASP agreed within 0.05 eV on a centre and 1 point on a share nine times in ten, but another choice of orbitals often changes a share by 10 to 60% of itself, and typically moves a centre by 0.1 eV, or by 0.3 for an early metal's d and 0.7 for a metal's p."}, "notes": ["Our DFT code projects the states on free atoms' orbitals, made orthogonal by Löwdin's method, and our own script averages over energy, so counts and shares are approximate.", "A shell's centre is the mean energy of the middle 80% of its filled states, over all its element's atoms, and its marks are the means around their 10% and 90% points. Its count includes its share of the bonds, so a formally empty shell has one too.", "Energies are from the valence-band top, and states are counted down to −12 eV, or −17 for Cs 5p, Ce 5d and Po 6p. A shell may have gaps between its marks, so its centre is a mean and needn't be a level. Weight in a distant band can pull a mark far out, and the centre too.", "The shares of the highest filled and the lowest empty state are means over any states that are degenerate with them. Those within 0.3 eV can differ, since a flatter band nearby can outweigh that state.", "The rest of the states lies in shells that aren't named, such as most elements' outer s, or in no orbital, as between the atoms. Most metals' empty p shells aren't projected on, so their neighbours' counts and shares take in part of that weight.", "The empty d shell of Cs isn't projected on, so the other atoms' shares take in part of that weight.", "The d shell of Ce is wide enough to take in part of the neighbours' states, so its weight in the filled states can be too high.", "These states are calculated without spin–orbit coupling, which would split Ce 4f, Cs 5p and Po 6p, and could mix or swap the make-up of the band edges.", "The remaining notes are on the crystal's structure and ground state.", "One compound that might be among its lowest competing phases, Cs₃Ce₁₁Po₁₈ (structure by analogy, space group C2/m, with 32 atoms in its primitive cell), went uncalculated, so the energy above the hull may be too low.", "Nearly all the compounds of Po from which the hull is built are copies of like elements' compounds, so a missing competing phase is likelier than usual.", "r²SCAN leaves the 4f electron of trivalent Ce at the Fermi level, which can make an insulator a metal. A partly filled 4f shell has several states in r²SCAN, and a calculation can end in one that is up to 0.1 eV per atom above the lowest.", "The ground state leaves out spin–orbit coupling, which may narrow or close its gap.", "r²SCAN+rVV10 can choose the wrong magnetic order, or give one to a crystal that really has none."], "caution": "The crystal's structure or ground state is in some doubt; see the notes after the results.", "values": {"filled_shells": {"Cs 5p": {"electrons_per_atom": 6.0, "centre_eV": -9.14, "lower_mark_eV": -9.3, "upper_mark_eV": -9.0}, "Ce 5d": {"electrons_per_atom": 1.7, "centre_eV": -2.17, "lower_mark_eV": -8.3, "upper_mark_eV": -1.4}, "Ce 4f": {"electrons_per_atom": 1.2, "centre_eV": -0.12, "lower_mark_eV": -1.1, "upper_mark_eV": 0.0}, "Po 6p": {"electrons_per_atom": 4.7, "centre_eV": -1.75, "lower_mark_eV": -2.7, "upper_mark_eV": -1.0}}, "shares_within_0.3_eV_of_the_valence_band_top_percent": {"Ce 4f": 100}, "shares_within_0.3_eV_of_the_conduction_band_bottom_percent": {"Ce 4f": 92, "Ce 5d": 4, "Po 6p": 3, "the rest": 2}, "shares_of_the_highest_filled_state_percent": {"Ce 4f": 100}, "shares_of_the_lowest_empty_state_percent": {"Ce 4f": 96, "Ce 5d": 3, "the rest": 1}}, "structure": {"cell": {"a": 4.779, "c": 27.061}, "sites": [["Cs", "3a", 0, 0, 0], ["Ce", "3b", 0, 0, 0.5], ["Po", "6c", 0, 0, 0.2332]], "relaxed_in": "r²SCAN+rVV10", "starting_structure": "a guess, made by putting other elements into another crystal's structure, with its cell estimated from like compounds, by learned potentials and a fit to DFT's volumes"}, "ground_state": {"method": "r²SCAN+rVV10", "program": "our DFT code", "energy_above_hull_meV_per_atom": 0, "magnetic_order": "antiferromagnetic", "kind_of_order_is_decided_in_this_method": false}, "notes_on_the_results": {"notes": ["The highest energy at which Cs 5p holds most of the states is −8.96 eV, and the next band begins 5.80 eV above that.", "The remaining notes are on the crystal's structure and ground state.", "The magnetic order is undecided, since the states that were compared may fill their orbitals differently.", "Beside the open 4f shell of trivalent Ce, the gap in r²SCAN+rVV10 usually opens at the 4f levels, and one of this size was typically a third of HSE06's in our tests."]}, "run_times": {"this_property": ["Our DFT code, r²SCAN+rVV10 single point with density of states (8 atoms, 108 k-points, 1,008-point k-mesh for the density of states, spin-polarised): 4.8 min on 16 vCPUs (Intel Xeon)."]}}